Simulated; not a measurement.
{"formula": "Fr2MgFe(CN)6", "space_group": "Fm-3m", "property": "effective masses", "method": {"name": "r²SCAN without spin–orbit coupling or phonons, as the bare bands' conductivity masses, averaged over each edge's carriers at 300 K", "program": "The DFT code and BoltzTraP2 26.3.1"}, "notes": ["The distance to the next band is the least at one k-point, among the states within 0.1 eV of the edge.", "Spin–orbit coupling on its heavy atoms can change the masses markedly.", "The remaining notes are on the crystal's structure and ground state.", "Nearly all the compounds of Fr from which the hull is built are copies of like elements' compounds, so a missing competing phase is likelier than usual.", "The gap in r²SCAN is typically 20 to 30% too narrow, by our tests."], "caution": "Some of these results are doubtful; see the notes after them.", "values": {"electron_mass_mₑ": 2.6, "electron_density_of_states_mass_mₑ": 7.4, "effective_density_of_conduction_states_at_300_K_per_cm3": 5e+20, "conduction_bottom_at": "Γ", "distance_to_the_next_conduction_band_eV": 0.0, "hole_mass_mₑ": 3.5, "hole_density_of_states_mass_mₑ": 13, "effective_density_of_valence_states_at_300_K_per_cm3": 1.2e+21, "valence_top_at": "X", "distance_to_the_next_valence_band_eV": 0.0}, "structure": {"cell": {"a": 10.409}, "sites": [["Fr", "8c", 0.25, 0.25, 0.25], ["Mg", "4a", 0, 0, 0], ["Fe", "4b", 0.5, 0.5, 0.5], ["C", "24e", 0.3193, 0, 0], ["N", "24e", 0.2071, 0, 0]], "relaxed_in": "r²SCAN", "starting_structure": "a guess, made by putting other elements into another crystal's structure, with its cell estimated from like compounds, by learned potentials and a fit to DFT's volumes"}, "ground_state": {"method": "r²SCAN", "program": "dft", "energy_above_hull_meV_per_atom": 0, "magnetic_order": "none"}, "notes_on_the_results": {"notes": ["Three bands meet at the conduction bottom, to within 5 meV.", "Two bands meet at the valence top, to within 5 meV."], "on_the_method": {"known_error": "We have no test on bands as narrow as its holes', whose masses depend strongly on the functional, and whose real carriers often hop as small polarons."}}, "run_times": {"this_property": ["r²SCAN single point with band energies, 3 runs (16 atoms, 3×3×3 k-mesh): from 10 s (bands at 1 k-point) to 17 s (bands at 3 k-points) on 4 vCPUs (Intel Xeon), summing to 43 s.", "r²SCAN single point with band energies, 4 runs (16 atoms, 3×3×3 k-mesh): from 5 s (bands at 96 k-points) to 28 s (bands at 190 k-points) on 16 vCPUs, summing to 71 s.", "BoltzTraP2, band interpolation and Boltzmann transport (16 atoms, 9 bands, 265 irreducible k-points): 10 s on 4 vCPUs (Intel Xeon).", "Together these used 22 vCPU-minutes."]}}